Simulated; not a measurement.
{"material": "Fm-3m ScAs(100) on Pnma BaI₂(100)", "family": "metals on semiconductors and insulators", "design": {"substrate": "BaI2", "film": "ScAs", "fit": 1}, "method": "One abrupt interface between two stoichiometric slabs in vacuum, at 0 K, with the film strained to the substrate. Indices are on the axes of each space group's standard setting. Each crystal was relaxed beforehand in r²SCAN+rVV10 in VASP. The learned potential PET-MAD ranked its faces and endings, and with D3 chose the arrangement, and but for magnetic metals and some other magnets set the film's thinning and inner displacements and each slab's far face, which DFT holds as they are. r²SCAN+rVV10 in our DFT code (PAW, 480 eV, dipole correction) relaxed up to 6 Å on each side of the interface, and the same atoms of each slab alone, for up to three pairs of endings. The values are those of the pair with the highest work of separation less the cost of its two cuts, which is the potential's less what the bare slabs gain in DFT. Band edges are those of the unstrained bulk crystals in HSE06, plus any spin–orbit shift from r²SCAN in VASP, lined up by the atoms' potentials in each slab's middle, and followed to the interface along any field there.", "check_against_measurements": {"summary": "The barriers were compared with published measurements on 249 pairs, whatever face was measured and with a pair's two barriers related by its measured gap, and were 0.45 eV off for electrons and 0.53 for holes (root mean square), with the largest misses on wide gaps. Their differences between two substrates under one metal beat predicting none, though for electrons only narrowly without the gaps of over 5 eV, but those between two metals on one substrate didn't: they were 0.44 eV off against 0.38, though 70% of those measured at 0.2 eV or more had the right sign. The works were compared with those of 62 pairs, mostly from liquid drops on ceramics or glass and then raised by 28% (the median by which the solid metals' calculated surface energies exceed their liquids' measured surface tensions), and were 0.76 J/m² too high on average, most of all on nitrides, SiC and diamond, and their differences were worse than predicting none (1.04 against 0.54 J/m²). The dipole is unchecked. Where two metals' barriers were calculated to differ by 0.65 eV or more, the measured difference was typically a third of that, so a ranking of metals is the calculation's, and may not hold in real contacts. The 25 electron barriers that were calculated at 0.6 eV or less, with 1.5 eV or more for holes, were 0.5 eV too low on average. About a fifth of the library was added after this comparison: most of its magnets, ordered alloys and semimetals, every crystal of over 24 atoms, and those with Pr, Nd or a noble gas. Eleven electron barriers with those metals, seven of them Cr's, were then 0.77 eV off, or 0.43 without Cr on BN, which was 2.2 eV too low. Three more were stopped unfinished.", "properties": {"electron barrier": {"bar": "missed, with an error in a change of substrate of 0.63 eV, against a bar of 0.40 and 1.31 for predicting no change", "least_change_taken_as_resolved": "0.65 eV"}, "hole barrier": {"bar": "missed, with an error in a change of substrate of 0.80 eV, against a bar of 0.40 and 1.71 for predicting no change", "least_change_taken_as_resolved": "0.8 eV"}}, "failed": {"a barrier's change between two metals on one substrate": "an error of 0.44 eV, against a bar of 0.40 and 0.38 for predicting no change", "work of separation": "an error in a change of 1.04 J/m², against a bar of 0.45 and 0.54 for predicting no change"}}, "known_limit": "Against measurements of liquid metals on crystals with a gap, this method's works of separation did worse than predicting no change. They are those of ideal, clean faces, and can be many times the measured ones, above all on diamond, SiC and nitrides.", "warnings": ["Nothing tests how far the two crystals would react in time, or whether this interface could be grown. Other faces, endings or oxygen contents can give very different values."], "caution": "Some of these results are doubtful; see the notes after them.", "substrate": {"formula": "BaI2", "space_group": "Pnma", "lattice_lengths_A": [8.895, 5.285, 10.696], "face": "(100)", "cells_in_the_ending": 1, "outer_planes_before_relaxing": "I, I at 1.0 Å, Ba₂ at 2.0 Å, I at 2.9 Å", "on_the_relaxed_bare_face": "each element's outermost atom lies at a depth of 0.0 Å for I and 1.5 Å for Ba", "hse06_gap_eV": 3.9, "r2scan_rvv10_gap_without_spin_orbit_coupling_eV": 3.68, "spin_orbit_coupling_included": true, "bare_ionisation_energy_eV": 6.85, "bare_electron_affinity_eV": 2.95}, "film": {"formula": "ScAs", "space_group": "Fm-3m", "lattice_lengths_A": [5.47, 5.47, 5.47], "face": "(100)", "cells_in_the_ending": 1, "outer_planes_before_relaxing": "ScAs, ScAs at 2.7 Å", "on_the_relaxed_bare_face": "each element's outermost atom lies at a depth of 0.0 Å for As and 0.2 Å for Sc", "note": "The lattice lengths are the unstrained crystal's, and the bare levels the strained film's.", "bare_work_function_eV": 4.36}, "fit": "4 cells of ScAs(100) on 1 of BaI₂(100), with [001] along [010], in 56.5 Å² and 70 atoms; the film is strained by −2.2% and −3.4% in the plane and +1.3% along its normal", "values": {"electron_barrier_eV": 1.63, "hole_barrier_eV": 2.27, "work_of_separation_J_per_m2": 0.34, "shortest_distance_across_A": 3.07, "interface_dipole_eV": -0.22}, "standard_errors": {}, "definitions": {"electron_barrier_eV": "The substrate's conduction edge less the Fermi level.", "hole_barrier_eV": "The Fermi level less the substrate's valence edge.", "work_of_separation_J_per_m2": "The energy to part the interface into two relaxed slabs, with the film still strained.", "shortest_distance_across_A": "The shortest distance between an atom of the substrate and one of the film.", "interface_dipole_eV": "How far joining raises the film's levels against the substrate's, from where a common vacuum level puts them."}, "search": ["the learned potential PET-MAD, with D3's dispersion, relaxed 32 placings of 2 pairs of endings, and has a work of separation of 0.40 J/m² for this one", "BaI₂ ends, before relaxing and in one cell of its face, in I, I at 1.0 Å, Ba₂ at 2.0 Å, I at 2.9 Å", "ScAs ends, before relaxing and in one cell of its face, in ScAs, ScAs at 2.7 Å"], "other_endings": ["in the same DFT with BaI₂ ending in I, I at 1.5 Å, Ba₂ at 2.5 Å, which ranks 0.07 J/m² behind: electron barrier 0.51 eV, hole barrier 3.39 eV, dipole +0.47 eV and work of separation 0.27 J/m², with a bare ionisation energy of 7.28 eV for BaI₂ and Sc–I nearest across (its joined cell's furthest atom, of I, moved 0.66 Å)"], "bonding": "shortest distance across 3.07 Å (Sc–I, the film's atom first); contacts within 1.17 times their covalent radii and 0.7 Å of both atoms' shortest: Sc–I 3.5 per nm² at 3.07–3.27 Å, As–Ba 1.8 per nm² at 3.84 Å", "structure": {"cell_A": [[5.285, 0.0, 0.0], [0.0, 10.696, 0.0], [0.0, 0.0, 50.4]], "symbols": "I I Ba Ba I I I I Ba Ba I I I I Ba Ba I I I I Ba Ba I I I I Ba Ba I I Sc As Sc As Sc As Sc As Sc As Sc As Sc As Sc As Sc As Sc As Sc As Sc As Sc As Sc As Sc As Sc As Sc As Sc As Sc As Sc As", "substrate_atoms": 30, "positions_from_the_learned_potential_A": [[1.31, 3.27, 7.68], [1.32, 9.8, 7.96], [1.32, 6.67, 9.51], [3.96, 1.34, 9.16], [3.97, 4.68, 10.33], [3.97, 8.88, 11.21], [1.32, 1.71, 11.77], [1.32, 6.1, 12.88], [1.32, 9.42, 13.81], [3.96, 4.07, 13.84], [3.96, 0.75, 14.78], [3.96, 7.14, 15.81], [1.32, 3.55, 16.29], [1.32, 9.95, 17.33], [1.32, 6.63, 18.26], [3.96, 1.28, 18.29], [3.96, 4.6, 19.22], [3.96, 8.9, 20.26], [1.32, 1.8, 20.74], [1.32, 6.1, 21.77], [1.32, 9.42, 22.71], [3.96, 4.07, 22.74], [3.96, 0.75, 23.67], [3.97, 7.06, 24.76], [1.32, 3.5, 25.36], [1.32, 10.03, 26.19], [1.32, 6.62, 27.13], [3.96, 1.25, 27.16], [3.96, 4.46, 28.44], [3.96, 8.63, 28.59], [3.95, 9.2, 42.52], [1.31, 9.2, 42.72], [1.31, 9.2, 39.87], [3.95, 9.2, 39.85], [3.95, 9.2, 37.11], [1.31, 9.2, 37.11], [1.31, 9.2, 34.33], [3.95, 9.22, 34.33], [3.95, 9.18, 31.54], [1.31, 9.19, 31.56], [3.95, 3.85, 42.52], [1.31, 3.85, 42.72], [1.31, 3.85, 39.87], [3.95, 3.85, 39.85], [3.95, 3.85, 37.11], [1.31, 3.85, 37.11], [1.31, 3.84, 34.33], [3.95, 3.83, 34.32], [3.95, 3.87, 31.53], [1.31, 3.86, 31.53], [1.31, 1.18, 42.52], [3.95, 1.18, 42.72], [3.95, 1.18, 39.87], [1.31, 1.18, 39.85], [1.31, 1.17, 37.11], [3.95, 1.17, 37.11], [3.95, 1.18, 34.32], [1.31, 1.18, 34.35], [1.31, 1.18, 31.7], [3.95, 1.18, 31.29], [1.31, 6.53, 42.52], [3.95, 6.53, 42.72], [3.95, 6.53, 39.87], [1.31, 6.52, 39.85], [1.31, 6.52, 37.11], [3.95, 6.52, 37.11], [3.95, 6.52, 34.38], [1.31, 6.52, 34.43], [1.31, 6.53, 31.82], [3.95, 6.52, 31.66]], "relaxed_positions_A": [[1.31, 3.27, 7.68], [1.32, 9.8, 7.96], [1.32, 6.67, 9.51], [3.96, 1.34, 9.16], [3.97, 4.68, 10.33], [3.97, 8.88, 11.21], [1.32, 1.71, 11.77], [1.32, 6.1, 12.88], [1.32, 9.42, 13.81], [3.96, 4.07, 13.84], [3.96, 0.75, 14.78], [3.96, 7.14, 15.81], [1.32, 3.55, 16.29], [1.32, 9.95, 17.33], [1.32, 6.63, 18.26], [3.96, 1.28, 18.29], [3.96, 4.6, 19.22], [3.96, 8.9, 20.26], [1.32, 1.8, 20.74], [1.32, 6.1, 21.77], [1.32, 9.42, 22.71], [3.96, 4.07, 22.74], [3.96, 0.75, 23.67], [3.96, 7.14, 24.68], [1.32, 3.57, 25.23], [1.32, 10.07, 26.21], [1.32, 6.62, 27.14], [3.96, 1.19, 27.34], [3.96, 4.46, 28.35], [3.96, 8.57, 28.55], [3.95, 9.18, 42.48], [1.31, 9.18, 42.69], [1.31, 9.18, 39.84], [3.95, 9.18, 39.82], [3.95, 9.18, 37.07], [1.31, 9.18, 37.07], [1.31, 9.19, 34.3], [3.95, 9.19, 34.32], [3.95, 9.15, 31.57], [1.31, 9.17, 31.51], [3.95, 3.83, 42.48], [1.31, 3.83, 42.69], [1.31, 3.83, 39.84], [3.95, 3.83, 39.82], [3.95, 3.83, 37.07], [1.31, 3.83, 37.07], [1.31, 3.82, 34.29], [3.95, 3.81, 34.31], [3.95, 3.85, 31.56], [1.31, 3.84, 31.47], [1.31, 1.16, 42.48], [3.95, 1.16, 42.69], [3.95, 1.16, 39.84], [1.31, 1.16, 39.82], [1.31, 1.16, 37.07], [3.95, 1.16, 37.07], [3.95, 1.16, 34.29], [1.31, 1.16, 34.3], [1.31, 1.15, 31.64], [3.95, 1.16, 31.18], [1.31, 6.51, 42.48], [3.95, 6.51, 42.69], [3.95, 6.51, 39.84], [1.31, 6.51, 39.82], [1.31, 6.5, 37.07], [3.95, 6.5, 37.07], [3.95, 6.5, 34.34], [1.31, 6.5, 34.38], [1.31, 6.5, 31.78], [3.95, 6.49, 31.6]], "largest_force_eV_per_A": 0.061}, "notes_on_the_results": {"warnings": ["ScAs has few states at its Fermi level, which its faces, strain or doping can therefore move, and it's calculated without spin–orbit coupling."]}, "run_times": ["structure search with the learned potential PET-MAD and D3 (70 atoms): 108 s on 16 vCPUs (AMD EPYC).", "r²SCAN+rVV10 potentials and edges of a bulk crystal in our DFT code (12 atoms): 6 s on 16 vCPUs (AMD EPYC).", "HSE06 band edges of a bulk crystal in our DFT code (12 atoms): 20 s on 16 vCPUs (AMD EPYC).", "r²SCAN+rVV10 relaxation of a slab in our DFT code, 5 runs (30 to 70 atoms): 26 to 539 s each on 16 vCPUs (Intel Xeon).", "r²SCAN+rVV10 single point of a slab in our DFT code, 2 runs (70 atoms): 228 to 278 s each on 60 vCPUs (Intel Xeon).", "r²SCAN+rVV10 single point of a slab in our DFT code, 3 runs (30 to 40 atoms): 101 to 148 s each on 16 vCPUs (Intel Xeon)."]}